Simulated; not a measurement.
{"film": "amorphous Ga–Zn oxide (Ga:Zn = 1:1)", "defect": "one added O", "series": "Added O atoms in amorphous Ga–Zn oxide (Ga:Zn = 1:1), from site to site", "method": "Plane-wave PAW DFT in our DFT code, at the one k-point (¼, ¼, ¼) and at the film's own fixed lattice. r²SCAN found the structures, with the middle of a smooth cutoff at 330 eV in the searches and then at 540 eV. HSE06, DD-PBE0 and HISS are single points at those structures, at 510 eV. DD-PBE0 has 1/ε∞ = 0.306 of exact exchange, by the film's calculated ε∞, and HISS is a double range-separated hybrid. An even number of electrons was relaxed without spin, and then tested for a lower magnetic state in r²SCAN, but in the hybrids only at a peroxide's saddles with a narrow gap. \"HSE06, relaxed\" is no single point, but has each structure converged again in HSE06. At each charge DFT relaxed starting structures about the site. Where a first round of those gave a form of the wanted sort, with an even number of electrons, a learned potential proposed more. The lowest form of that sort was taken, which needn't be the lowest in the cell. Where hops were searched, it then settled, step by step, into any lower minimum that it reaches with its charge kept, either over less than 0.2 eV or, if that minimum is no hop away, by a way no higher than its lowest hop. The film wasn't annealed about it. At −2 the added O is an oxide ion like the rest, and is taken to be the one that is left over when all O are matched to the perfect film's sites by the least movement. At 0 two O are bonded, as a peroxide. The first starts lay within about 3.5 Å of the chosen O, and were followed wherever they relaxed to. The charge −1, which has one hole within 4.2 Å of the added O, was searched from their forms. A single hole counts as trapped if two atoms have at least 0.45 of its spin in r²SCAN, by Hirshfeld's moments. r²SCAN tends to spread a hole, and to distort the film too little about it. It may find none where a hybrid would, and the hybrids' single points may bind one too weakly. That, or a missed form, would make the correlation energy U too low. So a hole was also relaxed in HSE06 directly, with the metals pushed back from one O near the defect, and the spin set there. It began from r²SCAN's lowest minimum, or from the form with no hole, and r²SCAN's starts may include its result. In \"HSE06, relaxed\", levels and comparisons between sites take the lower of the two forms, unless that hole went over 4.2 Å away. Where it's over 0.1 eV the lower, those comparisons leave out the other methods' values that involve this charge, as a film's means always do. They leave out those values in every method where HSE06's hole didn't stay at the defect, and r²SCAN's lies over 0.2 eV above one that spread or went elsewhere. A hop moves the defect by over 1.5 Å, or changes which anions are bonded to each other. It keeps its charge all the way, and in r²SCAN has a barrier back of at least 0.15 eV. Ways on which the charge leaves for a band weren't aimed at, and don't count. An oxide ion often moves by pushing on the next, so any O within 3 Å of it may make that move. But where the spare's own place moves no more than 1.5 Å, it's called a rearrangement, and isn't ranked among the ion's hops. A peroxide's paths were searched without spin, so a lower one on which its two holes part would be missed. A hop's barrier is r²SCAN's highest saddle over the start, with no zero-point energy or correction for images. Where it has several, those within 0.1 eV of that one were tested too, and some lower ones, as where its prefactor is large. So was every saddle at which a peroxide's bond is over 1.6 Å long, or shared with a third O, as the hybrids raise those. Its rate adds the waiting time over any of them that lengthens the wait by a quarter or more in some method. An untested one may still be the slowest. A rate is along that one way, and counts no time in any minimum but the start. A hop's end may fall further. A single hop may be undone, so these aren't the activation energies of diffusion. Climbing-image nudged elastic bands (NEBs) ran towards the likeliest neighbouring minima. A saddle was sought at each hump, and any that converged was relaxed down both sides, until saddles, or NEBs with no hump, joined the two ends, or a few rounds had run. The lowest hops found are given, with each sort of end in turn. Rates are from harmonic transition-state theory with quantum modes and no thermal expansion, times Skodje and Truhlar's tunnelling factor for a parabolic barrier. A prefactor is one saddle's rate divided by exp(−barrier/kT), so it includes the zero-point energy, which the barrier leaves out. Every method's rate has r²SCAN's prefactor, in which any other mode within 15 cm⁻¹ of zero counts as 15. The modes are the whole cell's, at the lower cutoff. Structures and charges are r²SCAN's. A way that was still unjoined after a few rounds of NEBs was dropped, unless those put it under every joined hop, in which case more were run. In, Ga and Zn count as bonded to O, F or N within 2.65, 2.35 and 2.5 Å, and to Cl within 0.35 more. Two anions are bonded within 2.1 Å, or 2.3 with Cl. A metal's count of O leaves out an added O₂. Its bond to O is broken or made if it passes that length by 0.15 Å on both sides.", "film's_making": "The film is modelled by 8 cubic, periodic and stoichiometric cells of 162 atoms, with no surface and no hydrogen of their own. A learned potential cooled each from a melt, at 10 K/ps from 1,900 to 700 K, at no pressure. r²SCAN relaxed the cells to zero pressure, though a cube keeps a shear stress of about 1 GPa, and aged them: it put a vacancy (neutral, and +2) or a proton at each O, or a hydride beside each metal atom, relaxed, undid that and relaxed again, and kept any form that was over 0.04 eV lower with no O–O or metal–metal bond. A wider search can still find lower ones. A sputtered or ALD film isn't made so, and its structure may differ.", "known_errors": "At 14 sites of seven such defects in two compositions, r²SCAN's search was repeated with about twice the starts and paths. Two, of F and Cl in an O's place, found lower starts and hadn't ended. Of the others' 14 lowest barriers, eight stayed within 0.05 eV, and six fell, by 3 to 23%, so a lower hop is often missed. Converged again in cells four times as large, in r²SCAN at the lower cutoff, 13 barriers moved by 0.06 eV (root mean square; 4% of their mean), and one of them by about 20%. Another, which moves 26 atoms, didn't converge there. At the same structures, 94 r²SCAN barriers, none of them O₂'s, differed in VASP by 0.05 eV (root mean square; 4% of their mean), and the oxide ion's by 9%. Against the RPA at the same structures, 131 barriers of F, Cl, N₂ and the oxide ion differed by 8% in r²SCAN, 4% in HSE06, 5% in DD-PBE0 and 14% in HISS (root mean squares, over their mean of 1.3 eV). But 31 of a peroxide were on average 5% under the RPA's in r²SCAN, and 28% over it in HSE06, 33% in DD-PBE0 and 55% in HISS. These defects' prefactors weren't tested, and nor was the harmonic approximation.", "lab_check": "We know of no measured barrier or rate that is surely this defect's, so these values are unchecked.", "cell": {"atoms": "Ga36 Zn36 O90", "side_Å": 12.71, "film's_density_g/cm³": 5.17}, "site": "cell 3, site 89, an O that was chosen at random, apart from its cell's others", "charges": [{"charge": "−2", "start": {"it_is": "an oxide ion", "its_anions": [{"atom": "O", "its_metals_(and_how_many_O_each_has)": "Ga at 1.97 Å (4 O), Zn at 2.01 Å (4 O), Zn at 2.06 Å (4 O), Zn at 2.14 Å (5 O)", "Bader_charge_e": -1.33}]}, "other_charges'_lowest_forms,_with_electrons_at_the_conduction_edge": {"0": {"away_Å": 5.5, "over_this_start,_with_that_move_but_no_barrier_eV": {"r²SCAN": 2.78, "HSE06": 3.3, "DD-PBE0": 4.4, "HISS": 4.19, "HSE06, relaxed": 3.33}}, "−1": {"away_Å": 0.0, "over_this_start,_with_that_move_but_no_barrier_eV": {"HSE06, relaxed": 1.93}}}, "search": "22 relaxations at neighbouring places, 25 NEBs and 25 saddles, some of which may be the same", "hops": [{"hop": "the spare oxide ion moves on", "the_spare's_place_moves,_whichever_O_takes_it,_by_Å": 4.2, "saddles_on_the_way": 2, "film's_change": {"furthest_move": "O by 1.65 Å", "move_over_0.5_Å": "3 O, 2 Zn and 1 Ga", "bonds_broken": "3 Ga–O and 6 Zn–O", "bonds_made": "2 Ga–O and 3 Zn–O"}, "saddle": {"its_unstable_mode_moves_most": "Zn", "moving_O's_metals": "Ga at 1.80 Å (4 O), Zn at 1.97 Å (4 O)", "atoms_within_3.5_Å_of_the_moving_O_xyz": "O 0.00 0.00 0.00; Ga 0.21 1.72 0.51; Zn 1.73 -0.84 0.42; Zn -1.71 -0.29 1.82; Zn 0.06 0.89 -2.37; Ga 0.10 -2.33 -1.56; O 1.96 1.78 1.02; O 0.95 -0.93 -2.53; O -0.08 2.58 -1.27; O 1.11 -2.67 -0.10; O -0.65 1.03 2.66; O -3.03 -0.54 0.54; O -1.72 -2.11 -1.65; O 2.08 -1.01 2.42; O -0.85 3.15 1.00; O -1.26 -2.11 2.45", "imaginary_wavenumber_cm⁻¹": 101}, "end": {"it_is": "an oxide ion", "its_anions": [{"atom": "O", "its_metals_(and_how_many_O_each_has)": "Zn at 1.88 Å (5 O), Zn at 1.92 Å (3 O), Zn at 1.93 Å (5 O)", "Bader_charge_e": -1.27}]}, "end_over_the_start_eV": {"r²SCAN": 0.74, "HSE06": 0.69, "DD-PBE0": 0.65, "HISS": 0.54, "HSE06, relaxed": 0.69}, "barrier_eV": {"r²SCAN": 1.01, "HSE06": 0.94, "DD-PBE0": 0.93, "HISS": 0.89, "HSE06, relaxed": 0.95}, "barrier's_range_across_methods": {"eV": 0.12, "percent_of_their_mean": 13}, "zero-point_change_eV": 0.04, "other_saddles_that_slow_it": [{"over_r²SCAN's_highest_eV": {"r²SCAN": -0.08, "HSE06": -0.07, "DD-PBE0": -0.06, "HISS": -0.07}, "imaginary_wavenumber_cm⁻¹": 65, "zero-point_change_eV": 0.04, "prefactor_THz": {"100 °C": 5.9, "250 °C": 8.0, "400 °C": 9.2}}], "rates": {"100 °C": {"prefactor_THz": 21.0, "log10_of_the_rate_per_second": {"r²SCAN": -0.4, "HSE06": 0.5, "DD-PBE0": 0.6, "HISS": 1.2, "HSE06, relaxed": 0.4}, "range_in_decades": 1.5}, "250 °C": {"prefactor_THz": 28.0, "log10_of_the_rate_per_second": {"r²SCAN": 3.6, "HSE06": 4.1, "DD-PBE0": 4.2, "HISS": 4.6, "HSE06, relaxed": 4.1}, "range_in_decades": 1.1}, "400 °C": {"prefactor_THz": 32.0, "log10_of_the_rate_per_second": {"r²SCAN": 5.7, "HSE06": 6.1, "DD-PBE0": 6.2, "HISS": 6.5, "HSE06, relaxed": 6.1}, "range_in_decades": 0.8}}, "notes": ["Its rates count the other saddle given too, while the barrier and the prefactor beside them are those of r²SCAN's highest alone. A height over it is from single points at both saddles, as the search left them, with spin tested only at a narrow gap. Relaxed HSE06 takes HSE06's."]}, {"hop": "the spare oxide ion moves on", "the_spare's_place_moves,_whichever_O_takes_it,_by_Å": 4.87, "saddles_on_the_way": 2, "film's_change": {"furthest_move": "O by 2.32 Å", "move_over_0.5_Å": "5 O, 4 Zn and 1 Ga", "bonds_broken": "1 Ga–O and 9 Zn–O", "bonds_made": "3 Ga–O and 4 Zn–O"}, "saddle": {"its_unstable_mode_moves_most": "O", "moving_O's_metals": "Ga at 1.81 Å (5 O), Zn at 1.86 Å (4 O)", "atoms_within_3.5_Å_of_the_moving_O_xyz": "O 0.00 0.00 0.00; Ga 1.70 0.57 0.22; Zn -1.37 0.07 1.25; Zn 0.04 2.59 -1.06; O 1.33 2.47 0.37; O -2.15 -0.99 -1.59; O 2.35 -1.59 0.48; Zn -0.54 -1.50 -2.46; O 2.47 0.59 -1.49; O -0.28 0.49 2.97; Ga -2.56 0.74 -1.53; O -2.84 1.32 0.31; Zn 1.15 -2.46 1.60; O -1.54 2.13 -2.11; O -2.94 -1.13 1.34; O 2.97 0.72 1.61; O 0.44 -0.03 -3.46"}, "end": {"it_is": "an oxide ion", "its_anions": [{"atom": "O", "its_metals_(and_how_many_O_each_has)": "Ga at 1.89 Å (5 O), Ga at 2.05 Å (5 O), Ga at 2.10 Å (5 O), Zn at 2.30 Å (5 O)", "Bader_charge_e": -1.33}]}, "end_over_the_start_eV": {"r²SCAN": 1.19, "HSE06": 1.29, "DD-PBE0": 1.36, "HISS": 1.45, "HSE06, relaxed": 1.28}, "barrier_eV": {"r²SCAN": 1.52, "HSE06": 1.61, "DD-PBE0": 1.67, "HISS": 1.73, "HSE06, relaxed": 1.62}, "barrier's_range_across_methods": {"eV": 0.21, "percent_of_their_mean": 13}, "notes": ["It has no rates, as the start or the saddle has another imaginary mode, or the saddle none."]}], "barriers_of_the_other_hops_that_were_found,_in_r²SCAN_at_the_lower_cutoff_eV": [1.75, 1.88]}, {"charge": "0", "start": {"it_is": "a peroxide ion", "bonds": ["O–O at 1.478 Å"], "its_anions": [{"atom": "O", "its_metals_(and_how_many_O_each_has)": "Zn at 2.09 Å (4 O), Ga at 2.15 Å (5 O)", "Bader_charge_e": -0.68}, {"atom": "O", "its_metals_(and_how_many_O_each_has)": "Ga at 1.87 Å (5 O), Zn at 1.99 Å (4 O)", "Bader_charge_e": -0.76}]}, "other_charges'_lowest_forms,_with_electrons_at_the_conduction_edge": {"−1": {"away_Å": 5.5, "over_this_start,_with_that_move_but_no_barrier_eV": {"HSE06, relaxed": -1.4}}, "−2": {"away_Å": 5.5, "over_this_start,_with_that_move_but_no_barrier_eV": {"r²SCAN": -2.78, "HSE06": -3.3, "DD-PBE0": -4.4, "HISS": -4.19, "HSE06, relaxed": -3.33}}}, "search": "36 relaxations at neighbouring places, 19 NEBs and 24 saddles, some of which may be the same", "hops": [{"hop": "the O–O bond passes to another pair of O", "saddles_on_the_way": 2, "film's_change": {"furthest_move": "O by 2.13 Å", "move_over_0.5_Å": "4 O and 1 Zn", "bonds_broken": "2 Ga–O and 2 Zn–O", "bonds_made": "1 Ga–O and 3 Zn–O"}, "saddle": {"its_unstable_mode_moves_most": "O", "bonds": ["O–O at 2.027 Å", "O–O at 1.937 Å"], "its_anions": [{"atom": "O", "its_metals_(and_how_many_O_each_has)": "Ga at 1.87 Å (5 O), Zn at 1.94 Å (4 O)", "Bader_charge_e": -1.05}, {"atom": "O", "its_metals_(and_how_many_O_each_has)": "Ga at 1.86 Å (4 O), Zn at 1.99 Å (4 O), Zn at 2.01 Å (4 O)", "Bader_charge_e": -1.04}, {"atom": "O", "its_metals_(and_how_many_O_each_has)": "Ga at 1.93 Å (5 O), Zn at 2.01 Å (4 O)", "Bader_charge_e": -0.71}], "moving_O's_metals": "Ga at 1.93 Å (5 O), Zn at 2.01 Å (4 O)", "atoms_within_3.5_Å_of_the_moving_O_xyz": "O 0.00 0.00 0.00; Ga -1.32 1.08 -0.91; O -0.86 -1.12 1.32; Zn 1.05 -1.51 0.82; O 0.40 1.14 -1.63; O -2.30 -0.60 -1.24; Zn 1.10 -0.45 -2.50; O -1.03 2.61 0.20; Ga -1.04 0.04 2.77; Zn -2.24 -1.95 0.15; O 2.09 2.15 0.57; O 2.78 -0.33 -1.44; O 0.06 1.51 2.78; Zn 1.91 1.20 2.24; O 2.13 -0.80 2.25; O 1.23 -3.06 -0.15; Ga 2.86 1.43 -0.92; Ga 0.66 3.27 0.36", "imaginary_wavenumber_cm⁻¹": 280}, "end": {"it_is": "a peroxide ion", "bonds": ["O–O at 1.484 Å"], "its_anions": [{"atom": "O", "its_metals_(and_how_many_O_each_has)": "Ga at 1.90 Å (4 O), Zn at 2.04 Å (4 O)", "Bader_charge_e": -0.73}, {"atom": "O", "its_metals_(and_how_many_O_each_has)": "Zn at 1.96 Å (4 O), Ga at 2.01 Å (5 O)", "Bader_charge_e": -0.69}]}, "end_over_the_start_eV": {"r²SCAN": 0.26, "HSE06": 0.27, "DD-PBE0": 0.26, "HISS": 0.26, "HSE06, relaxed": 0.27}, "barrier_eV": {"r²SCAN": 1.24, "HSE06": 1.66, "DD-PBE0": 1.78, "HISS": 1.99, "HSE06, relaxed": 1.66}, "barrier's_range_across_methods": {"eV": 0.74, "percent_of_their_mean": 45}, "zero-point_change_eV": -0.02, "rates": {"100 °C": {"prefactor_THz": 6.3, "log10_of_the_rate_per_second": {"r²SCAN": -4.0, "HSE06": -9.7, "DD-PBE0": -11.2, "HISS": -14.0, "HSE06, relaxed": -9.6}, "range_in_decades": 10.0}, "250 °C": {"prefactor_THz": 5.8, "log10_of_the_rate_per_second": {"r²SCAN": 0.8, "HSE06": -3.3, "DD-PBE0": -4.4, "HISS": -6.4, "HSE06, relaxed": -3.2}, "range_in_decades": 7.1}, "400 °C": {"prefactor_THz": 5.6, "log10_of_the_rate_per_second": {"r²SCAN": 3.4, "HSE06": 0.3, "DD-PBE0": -0.6, "HISS": -2.1, "HSE06, relaxed": 0.4}, "range_in_decades": 5.6}}}], "barriers_of_the_other_hops_that_were_found,_in_r²SCAN_at_the_lower_cutoff_eV": [1.35, 1.48, 1.66, 1.8, 1.92], "notes": ["In r²SCAN, HSE06, DD-PBE0, HISS and relaxed HSE06, another charge's lowest form lies under the top of every hop that was found, so it may sooner change its charge in a film that has free electrons. Doing so in place may take more."]}], "note_on_the_runs": "A run of rough relaxations has up to four, with the time of all and the steps of the longest.", "run_times": ["rough r²SCAN relaxations of a search, in our DFT code, 15 runs (163 atoms): 353 to 1,449 s each on 4 vCPUs (AMD EPYC, AMD EPYC 9755, Intel Xeon).", "rough r²SCAN bands, with their saddles and descents, in our DFT code, 44 runs (163 atoms): 186 to 2,114 s each on 4 vCPUs (AMD EPYC, AMD EPYC 9755, Intel Xeon).", "r²SCAN saddle search and single point, in our DFT code, 3 runs (163 atoms): 395 to 806 s each on 8 vCPUs (Intel Xeon).", "single points in HSE06, DD-PBE0, HISS, with the search for lower states, in our DFT code, 6 runs (163 atoms): 37 to 53 s each on one H100.", "HSE06 saddle search and single point, in our DFT code, 3 runs (163 atoms): 23 to 30 s each on one H100.", "r²SCAN relaxation and single point, in our DFT code, 3 runs (163 atoms): 336 to 635 s each on 8 vCPUs (Intel Xeon).", "HSE06 relaxation and single point, in our DFT code, 3 runs (163 atoms): 21 to 31 s each on one H100.", "the whole cell's rough r²SCAN force constants, by finite differences, in our DFT code, 6 runs (163 atoms): 146 to 223 s each on one H100.", "single points in r²SCAN, HSE06, DD-PBE0, HISS, with the search for lower states, in our DFT code, 2 runs (163 atoms): 38 s each on one H100."]}